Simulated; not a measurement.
{"property": "how strain changes a point defect's energies", "host": "germanium", "formula": "Ge", "defect": "As on a site of Ge paired with In on a site of Ge", "symbol": "As_Ge–In_Ge", "method": "Plane-wave PAW DFT, in a supercell of 256 sites with one k-point away from Γ, Gaussian smearing of 0.01 eV and no symmetry, at 0 K and without vibrations, dispersion or spin–orbit coupling. Each charge starts from its own lowest site, structure and spin, which a search of many sites, rebonded shapes and random moves had found in r²SCAN and HSE06, without strain and with an older build. HSE06 relaxed the atoms to 0.005 eV/Å without strain, and to 0.01 at each strain of the series. DD-r²SCAN and r²SCAN each moved the atoms again, without strain. Each method has its own lattice and elastic constants, and its cutoff's middle is 390 eV in HSE06, 450 eV in DD-r²SCAN and 450 eV in r²SCAN. DD-r²SCAN is a dielectric-dependent global hybrid on r²SCAN, whose 5.8% of exact exchange is the inverse of r²SCAN's optical permittivity. Each relaxed cell was searched for lower electronic states. A strained one starts from the unstrained structure and magnetic order, so another form may come lower under strain. Dipoles come from the stress less the perfect supercell's, averaged over the defect's own symmetry.", "known_error": "Against measurements, and as a share of their mean size, HSE06 missed the volumes of 12 dopants in Si, Ge, GaAs and diamond by 20% on average, the pressure shifts of 16 levels in Si, Ge, GaAs and InP by 19%, and the traceless dipoles of 6 defects in Si and diamond by 26%, with every clear sign right. Most of those levels' shifts are largely the band's own. No other host was checked, and so no oxide or nitride.", "definitions": "Strain and stress are positive in tension. The conventional cell's a lies along x and its b in the plane of x and y, and tensors are listed as xx, yy, zz, yz, xz and xy. The elastic dipole is minus the formation energy's slope in the strain, with the atoms' chemical potentials fixed. The relaxation volume is that energy's slope in the pressure, where 1 Å³ is 6.24 meV/GPa. It's the crystal's change of volume at a fixed number of sites. An atom's listed neighbours are only its nearest, and may leave out bonds that are over about a tenth longer. Germanium's gap and conduction edge are taken at L, as in the real crystal, though a method can put Γ lower. Under biaxial strain the crystal is a film on the named plane with a free face, and under uniaxial stress a bar along the named direction with free sides, both by linear elasticity. Slopes are for the printed orientation under each equivalent plane or direction. The series takes at each sign the one that lowers the energy most, as if the defect could turn.", "notes": ["In this host relaxation volumes, and the slopes that follow from them, depend on the supercell's size. In r²SCAN a larger supercell changed 9 of 13 tested states' relaxation volumes in this host by 12 to 36%."], "host_crystal": {"space_group": "Fd-3m", "a_b_c_Å": {"HSE06": [5.686, 5.686, 5.686], "DD-r²SCAN": [5.667, 5.667, 5.667], "r²SCAN": [5.676, 5.676, 5.676]}, "volume_per_atom_Å3": {"HSE06": 22.98, "DD-r²SCAN": 22.75, "r²SCAN": 22.86}, "bulk_modulus_GPa": {"HSE06": 72, "DD-r²SCAN": 74, "r²SCAN": 72}, "elastic_constants_in_HSE06_GPa": {"C11": 128, "C12": 44, "C44": 68}, "band_gap_eV": {"HSE06": 0.74, "DD-r²SCAN": 0.67, "r²SCAN": 0.43}, "gap_under_pressure_meV_per_GPa": {"HSE06": 50.6, "DD-r²SCAN": 48.3, "r²SCAN": 46.5}}, "states": [{"charge": 0, "net_spin_μB": 0, "structure_in_HSE06": {"point_group_within_0.04_Å": "3m", "in_words": "One In has 3 Ge at 2.57 Å and 1 As at 2.64 Å, and lies on a site of Ge, which in the perfect crystal has 4 neighbours at a mean 2.46 Å. One As has 3 Ge at 2.47 Å and 1 In at 2.64 Å, and lies on a site of Ge, which in the perfect crystal has 4 neighbours at a mean 2.46 Å.", "nearest_atoms_Å": ["In 0.76 0.76 0.76", "As -0.76 -0.76 -0.76", "Ge -2.16 0.73 -2.16", "Ge -2.15 -2.16 0.73", "Ge 0.73 -2.16 -2.15", "Ge 2.22 2.22 -0.77", "Ge -0.77 2.22 2.22", "Ge 2.22 -0.77 2.22"]}, "Bader_charges_and_volumes_in_HSE06": "In +0.52 e and 24.0 Å³; As -0.57 e and 27.4 Å³", "elastic_dipole_eV": {"HSE06": [5.3, 5.3, 5.3, -0.2, -0.2, -0.2], "DD-r²SCAN": [5.5, 5.5, 5.5, -0.2, -0.2, -0.2], "r²SCAN": [5.4, 5.4, 5.4, -0.2, -0.2, -0.2]}, "relaxation_volume_Å3": {"HSE06": 11.8, "DD-r²SCAN": 12.0, "r²SCAN": 12.2}, "slopes_of_the_formation_energy": {"meV_per_%_of_biaxial_strain": {"(0 0 1), (0 1 0), (1 0 0)": {"HSE06": -69, "DD-r²SCAN": -72, "r²SCAN": -71}}, "meV_per_%_of_strain_under_uniaxial_stress": {"[1 1 0], [0 1 1], [1 0 1]": {"HSE06": -32, "DD-r²SCAN": -33, "r²SCAN": -33}, "[1 -1 0], [1 0 -1], [0 1 -1]": {"HSE06": -36, "DD-r²SCAN": -37, "r²SCAN": -37}}}}], "agreement_of_the_methods": "Each of the defect's volumes and slopes has 3 methods. Of the 4 that aren't close to zero, they agree on every sign, and their range is a median 4% of the largest size.", "series_in_HSE06": {"hydrostatic_pressure": {"volume_change_%": [-1.5, 0.0, 1.5], "pressure_GPa": [1.13, 0.0, -1.04], "band_gap_eV": [0.796, 0.74, 0.686], "charge_0": {"change_in_formation_energy_meV": [81, 0, -78], "mean_distance_from_In_to_its_3_nearest_Ge_Å": [2.554, 2.566, 2.579], "mean_distance_from_As_to_its_3_nearest_Ge_Å": [2.461, 2.474, 2.486]}}, "biaxial_strain_on_(0 0 1)_unless_another_is_named": {"strain_%": [-2.0, -1.0, 0.0, 1.0, 2.0], "stress_GPa": [-3.05, -1.47, 0.0, 1.36, 2.62], "volume_change_per_unit_strain": 1.3, "band_gap_eV": [0.715, 0.735, 0.74, 0.598, 0.45], "charge_0": {"change_in_formation_energy_meV": [136, 68, 0, -70, -140], "mean_distance_from_In_to_its_3_nearest_Ge_Å": [2.546, 2.556, 2.566, 2.576, 2.586], "mean_distance_from_As_to_its_3_nearest_Ge_Å": [2.453, 2.463, 2.474, 2.484, 2.495]}}, "uniaxial_stress_along_[1 1 0]_unless_another_is_named": {"strain_%": [-1.0, 0.0, 1.0], "stress_GPa": [-1.42, 0.0, 1.35], "volume_change_per_unit_strain": 0.64, "band_gap_eV": [0.639, 0.74, 0.616], "charge_0": {"direction": ["[1 1 0]", null, "[1 -1 0]"], "change_in_formation_energy_meV": [32, 0, -36], "mean_distance_from_In_to_its_3_nearest_Ge_Å": [2.562, 2.566, 2.572], "mean_distance_from_As_to_its_3_nearest_Ge_Å": [2.47, 2.474, 2.48]}}}, "run_times": ["HSE06 relaxation and search for lower states of the perfect supercell, in the DFT code (256 atoms): 84 s on one H200.", "HSE06 relaxation and search for lower states, in the DFT code (256 atoms): 94 s on one H100.", "HSE06 relaxations and searches for lower states under strain of the perfect supercell, in the DFT code, 4 runs (256 atoms): 146 to 266 s each on one H200.", "HSE06 relaxations and searches for lower states under strain, in the DFT code (256 atoms): 663 s on one H100.", "DD-r²SCAN relaxation and search for lower states of the perfect supercell, in the DFT code (256 atoms): 108 s on one H200.", "DD-r²SCAN relaxation and search for lower states, in the DFT code (256 atoms): 119 s on one H100.", "r²SCAN relaxation and search for lower states of the perfect supercell, in the DFT code (256 atoms): 252 s on 32 vCPUs (AMD EPYC).", "r²SCAN relaxation and search for lower states, in the DFT code (256 atoms): 500 s on 32 vCPUs (Intel Xeon 6975P-C)."]}